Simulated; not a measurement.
{"series": "Adsorption of the methylchlorosilanes on TiN(111), with a full layer of NH in the places of the next N", "what_changes": "the number of Cl", "about": "These values are gathered from the members' own records, and the series may have further members that aren't given here. A pair of members is compared in the methods that have both. The methods disagree on it if two put it in opposite orders, each by more than any stated margin, and it's otherwise too close to tell if one is within that margin. Signs are counted likewise. A percentage is null where the mean size is within the margin. Agreement between methods doesn't show that they're right.", "quantities": [{"quantity": "adsorption energy, in eV", "methods_and_checks": ["Plane-wave PAW DFT, with one adsorbate in a periodic slab's cell. A learned potential proposed the poses, r²SCAN+rVV10 relaxed the best, and the other functionals took its lowest structure, which they relaxed again on metals and left as it was elsewhere, so another form may be lower in them. Each value is for the lowest structure found in which the adsorbate stays whole, counted from the clean slab and the free adsorbate, and is negative for binding. A member that reacted in every start, or in effect in its lowest structure, is missing. Reactions weren't searched for and no barrier was calculated, so a member with no remark on a lower product may be only metastable too. Members can also differ in their cell, as each one's coverage shows, and unlike surfaces in their slab's thickness and in how fully they're ended."], "members": [{"member": "SiMe4", "note": "1.1 per nm²; no bond to the surface; its class is unchecked against measurements", "r²SCAN+rVV10": -0.46, "rev-vdW-DF2": -0.4, "vdW-DF2": -0.42}, {"member": "SiMe3Cl", "note": "1.1 per nm²; no bond to the surface; its class is unchecked against measurements", "r²SCAN+rVV10": -0.48, "rev-vdW-DF2": -0.42, "vdW-DF2": -0.44}, {"member": "SiMe2Cl2", "note": "1.1 per nm²; no bond to the surface; its class is unchecked against measurements", "r²SCAN+rVV10": -0.48, "rev-vdW-DF2": -0.42, "vdW-DF2": -0.43}, {"member": "SiMeCl3", "note": "1.1 per nm²; no bond to the surface; its class is unchecked against measurements", "r²SCAN+rVV10": -0.46, "rev-vdW-DF2": -0.4, "vdW-DF2": -0.42}, {"member": "SiCl4", "note": "1.1 per nm²; no bond to the surface; its class is unchecked against measurements", "r²SCAN+rVV10": -0.4, "rev-vdW-DF2": -0.35, "vdW-DF2": -0.4}], "agreement": {"margin": 0.05, "all methods": {"on_each_member's_sign": {"agree": 5, "disagree": 0}, "on_each_pair's_order": {"agree": 0, "disagree": 0, "too_close_to_tell": 10}}, "rev-vdW-DF2 against r²SCAN+rVV10": {"on_each_member's_sign": {"agree": 5, "disagree": 0}, "on_each_pair's_order": {"agree": 2, "disagree": 0, "too_close_to_tell": 8}, "mean_difference": 0.058, "mean_absolute_difference_as_percent_of_the_mean_size": 12.7, "mean_absolute_difference_in_changes_between_members_as_percent_of_their_mean_size": null}, "vdW-DF2 against r²SCAN+rVV10": {"on_each_member's_sign": {"agree": 5, "disagree": 0}, "on_each_pair's_order": {"agree": 0, "disagree": 0, "too_close_to_tell": 10}, "mean_difference": 0.034, "mean_absolute_difference_as_percent_of_the_mean_size": 7.5, "mean_absolute_difference_in_changes_between_members_as_percent_of_their_mean_size": null}}}]}